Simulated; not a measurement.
{"material": "P-6m2 WN(10-10) on Pmc2₁ AlInN₂(010) [wurtzite (10-10)]", "family": "metals on semiconductors and insulators", "design": {"substrate": "AlInN2", "film": "WN", "fit": 1}, "method": "One abrupt interface between two stoichiometric slabs in vacuum, at 0 K, with the film strained to the substrate. Indices are on the axes of each space group's standard setting. Each crystal was relaxed beforehand in r²SCAN+rVV10 in VASP. The learned potential PET-MAD ranked its faces and endings, and with D3 chose the arrangement, and but for magnetic metals and some other magnets set the film's thinning and inner displacements and each slab's far face, which DFT holds as they are. r²SCAN+rVV10 in our DFT code (PAW, 480 eV, dipole correction) relaxed up to 6 Å on each side of the interface, and the same atoms of each slab alone, for up to three pairs of endings. The values are those of the pair with the highest work of separation less the cost of its two cuts, which is the potential's less what the bare slabs gain in DFT. Band edges are those of the unstrained bulk crystals in HSE06, plus any spin–orbit shift from r²SCAN in VASP, lined up by the atoms' potentials in each slab's middle, and followed to the interface along any field there.", "check_against_measurements": {"summary": "The barriers were compared with published measurements on 249 pairs, whatever face was measured and with a pair's two barriers related by its measured gap, and were 0.45 eV off for electrons and 0.53 for holes (root mean square), with the largest misses on wide gaps. Their differences between two substrates under one metal beat predicting none, though for electrons only narrowly without the gaps of over 5 eV, but those between two metals on one substrate didn't: they were 0.44 eV off against 0.38, though 70% of those measured at 0.2 eV or more had the right sign. The works were compared with those of 62 pairs, mostly from liquid drops on ceramics or glass and then raised by 28% (the median by which the solid metals' calculated surface energies exceed their liquids' measured surface tensions), and were 0.76 J/m² too high on average, most of all on nitrides, SiC and diamond, and their differences were worse than predicting none (1.04 against 0.54 J/m²). The dipole is unchecked. Where two metals' barriers were calculated to differ by 0.65 eV or more, the measured difference was typically a third of that, so a ranking of metals is the calculation's, and may not hold in real contacts. The 25 electron barriers that were calculated at 0.6 eV or less, with 1.5 eV or more for holes, were 0.5 eV too low on average. About a fifth of the library was added after this comparison: most of its magnets, ordered alloys and semimetals, every crystal of over 24 atoms, and those with Pr, Nd or a noble gas. Eleven electron barriers with those metals, seven of them Cr's, were then 0.77 eV off, or 0.43 without Cr on BN, which was 2.2 eV too low. Three more were stopped unfinished.", "properties": {"electron barrier": {"bar": "missed, with an error in a change of substrate of 0.63 eV, against a bar of 0.40 and 1.31 for predicting no change", "least_change_taken_as_resolved": "0.65 eV"}, "hole barrier": {"bar": "missed, with an error in a change of substrate of 0.80 eV, against a bar of 0.40 and 1.71 for predicting no change", "least_change_taken_as_resolved": "0.8 eV"}}, "failed": {"a barrier's change between two metals on one substrate": "an error of 0.44 eV, against a bar of 0.40 and 0.38 for predicting no change", "work of separation": "an error in a change of 1.04 J/m², against a bar of 0.45 and 0.54 for predicting no change"}}, "known_limit": "Against measurements of liquid metals on crystals with a gap, this method's works of separation did worse than predicting no change. They are those of ideal, clean faces, and can be many times the measured ones, above all on diamond, SiC and nitrides.", "warnings": ["Under this face, AlInN₂'s ordered cell has planes with unlike shares of In and Al, where a random alloy's are alike. So its bare levels and the values belong to this ordering and ending, and needn't be the alloy's.", "AlInN₂ is a small ordered cell, which stands for a crystal whose mixed atoms are usually disordered. Its gap and band edges may differ from a random one's by a few tenths of an eV.", "Nothing tests how far the two crystals would react in time, or whether this interface could be grown. Other faces, endings or oxygen contents can give very different values."], "caution": "Some of these results are doubtful; see the notes after them.", "substrate": {"formula": "AlInN2", "space_group": "Pmc2_1", "lattice_lengths_A": [3.288, 5.762, 5.368], "face": "(010)", "cells_in_the_ending": 1, "outer_planes_before_relaxing": "InN, AlN at 1.0 Å, AlN at 2.7 Å", "on_the_relaxed_bare_face": "each element's outermost atom lies at a depth of 0.0 Å for N, 0.1 Å for In and 0.8 Å for Al", "hse06_gap_eV": 2.51, "r2scan_rvv10_gap_without_spin_orbit_coupling_eV": 1.75, "spin_orbit_coupling_included": true, "bare_ionisation_energy_eV": 6.04, "bare_electron_affinity_eV": 3.53}, "film": {"formula": "WN", "space_group": "P-6m2", "lattice_lengths_A": [2.845, 2.845, 2.888], "face": "(10-10)", "cells_in_the_ending": 1, "outer_planes_before_relaxing": "N, W at 0.8 Å, N at 2.5 Å", "on_the_relaxed_bare_face": "each element's outermost atom lies at a depth of 0.0 Å for N and 0.7 Å for W", "note": "The lattice lengths are the unstrained crystal's, and the bare levels the strained film's.", "bare_work_function_eV": 5.05}, "fit": "11 cells of WN(10-10) on 5 of AlInN₂(010), with [2-423] along [10-1], in 88.3 Å² and 270 atoms; the film is strained by −0.9% and −1.4% in the plane and +1.2% along its normal", "values": {"electron_barrier_eV": 0.04, "hole_barrier_eV": 2.48, "work_of_separation_J_per_m2": 1.87, "shortest_distance_across_A": 1.83, "interface_dipole_eV": 1.48}, "standard_errors": {"electron_barrier_eV": 0.2, "hole_barrier_eV": 0.2, "interface_dipole_eV": 0.2}, "definitions": {"electron_barrier_eV": "The substrate's conduction edge less the Fermi level.", "hole_barrier_eV": "The Fermi level less the substrate's valence edge.", "work_of_separation_J_per_m2": "The energy to part the interface into two relaxed slabs, with the film still strained.", "shortest_distance_across_A": "The shortest distance between an atom of the substrate and one of the film.", "interface_dipole_eV": "How far joining raises the film's levels against the substrate's, from where a common vacuum level puts them.", "standard_errors": "Rough allowances for tied endings, a field in a slab, charge in r²SCAN's bands or a semimetal's gap on the k-mesh. They aren't statistical, and leave out the method's own error."}, "search": ["the learned potential PET-MAD, with D3's dispersion, relaxed 32 placings, and has a work of separation of 1.61 J/m² for this one", "AlInN₂ ends, before relaxing and in one cell of its face, in InN, AlN at 1.0 Å, AlN at 2.7 Å", "WN ends, before relaxing and in one cell of its face, in N, W at 0.8 Å, N at 2.5 Å", "AlInN₂'s indices are on its ordered cell's axes, and its (010) is the (10-10) face of its parent wurtzite"], "other_endings": [], "bonding": "shortest distance across 1.83 Å (W–N, the film's atom first); contacts within 1.17 times their covalent radii and 0.7 Å of both atoms' shortest: W–N 4.5 per nm² at 1.83–2.12 Å, N–In 5.7 per nm² at 2.25–2.33 Å", "structure": {"cell_A": [[3.288, 5.368, 0.0], [-13.152, 5.368, 0.0], [0.0, 0.0, 48.0]], "symbols": "In N Al N N Al N In In N Al N N Al N In In N Al N N Al N In In N Al N N Al N In In N Al N N Al N In In N Al N N Al N In In N Al N N Al N In In N Al N N Al N In In N Al N N Al N In In N Al N N Al N In In N Al N N Al N In In N Al N N Al N In In N Al N N Al N In In N Al N N Al N In In N Al N N Al N In In N Al N N Al N In In N Al N N Al N In In N Al N N Al N In In N Al N N Al N In In N Al N N Al N In W N W N W N W N W N W N W N W N W N W N W N W N W N W N W N W N W N W N W N W N W N W N W N W N W N W N W N W N W N W N W N W N W N W N W N W N W N W N W N W N W N W N W N W N W N W N W N W N W N W N W N W N W N W N W N", "substrate_atoms": 160, "positions_from_the_learned_potential_A": [[-9.87, 10.54, 7.28], [-9.86, 8.5, 7.12], [-8.22, 8.03, 7.9], [-8.22, 6.15, 8.14], [-8.22, 8.84, 9.67], [-11.51, 5.35, 9.88], [-9.86, 5.88, 10.7], [-9.87, 8.06, 10.76], [-9.86, 10.73, 12.79], [-9.86, 8.55, 12.87], [-8.22, 8.04, 13.74], [-8.22, 6.16, 13.89], [-8.22, 8.85, 15.43], [-11.51, 5.36, 15.59], [-9.86, 5.87, 16.45], [-9.86, 8.05, 16.53], [-9.86, 10.73, 18.56], [-9.86, 8.55, 18.64], [-8.22, 8.04, 19.5], [-8.22, 6.16, 19.65], [-8.22, 8.85, 21.2], [-11.51, 5.36, 21.35], [-9.86, 5.87, 22.21], [-9.86, 8.05, 22.29], [-9.82, 10.71, 24.26], [-9.88, 8.54, 24.4], [-8.25, 8.02, 25.22], [-8.22, 6.15, 25.38], [-8.32, 8.8, 26.96], [-11.49, 5.29, 27.1], [-9.81, 5.63, 28.0], [-9.91, 7.9, 28.1], [-9.87, 5.17, 7.28], [-6.58, 8.5, 7.12], [-4.93, 8.03, 7.9], [-4.93, 6.15, 8.14], [-8.22, 3.48, 9.67], [-8.22, 5.35, 9.88], [-6.58, 5.88, 10.7], [-6.58, 8.06, 10.76], [-9.86, 5.36, 12.79], [-6.58, 8.55, 12.87], [-4.93, 8.04, 13.74], [-4.93, 6.16, 13.89], [-8.22, 3.48, 15.43], [-8.22, 5.36, 15.59], [-6.58, 5.87, 16.45], [-6.58, 8.05, 16.53], [-9.86, 5.36, 18.56], [-6.58, 8.55, 18.64], [-4.93, 8.04, 19.5], [-4.93, 6.16, 19.65], [-8.22, 3.48, 21.2], [-8.22, 5.36, 21.35], [-6.58, 5.87, 22.21], [-6.58, 8.05, 22.29], [-9.87, 5.35, 24.29], [-6.57, 8.53, 24.42], [-4.89, 8.0, 25.21], [-4.93, 6.13, 25.47], [-8.12, 3.47, 26.9], [-8.18, 5.34, 27.05], [-6.62, 5.98, 27.99], [-6.55, 8.17, 27.83], [-6.58, 5.17, 7.28], [-6.58, 3.13, 7.12], [-4.93, 2.66, 7.9], [-1.65, 6.15, 8.14], [-4.93, 3.48, 9.67], [-4.93, 5.35, 9.88], [-3.29, 5.88, 10.7], [-6.58, 2.69, 10.76], [-6.58, 5.36, 12.79], [-6.58, 3.18, 12.87], [-4.93, 2.67, 13.74], [-1.64, 6.16, 13.89], [-4.93, 3.48, 15.43], [-4.93, 5.36, 15.59], [-3.29, 5.87, 16.45], [-3.29, 8.05, 16.53], [-6.58, 5.36, 18.56], [-6.58, 3.18, 18.64], [-4.93, 2.67, 19.5], [-1.64, 6.16, 19.65], [-4.93, 3.48, 21.2], [-4.93, 5.36, 21.35], [-3.29, 5.87, 22.21], [-3.29, 8.05, 22.29], [-6.57, 5.37, 24.29], [-6.56, 3.19, 24.39], [-4.94, 2.67, 25.26], [-1.71, 6.16, 25.35], [-4.91, 3.45, 27.03], [-4.92, 5.33, 27.17], [-3.25, 5.8, 28.11], [-6.56, 2.76, 28.15], [-0.0, 5.17, 7.28], [-0.0, 3.13, 7.12], [-11.51, 8.03, 7.9], [-11.51, 6.15, 8.14], [1.64, 3.48, 9.67], [1.64, 5.35, 9.88], [-0.0, 0.51, 10.7], [-0.0, 2.69, 10.76], [0.0, 5.36, 12.79], [0.0, 3.18, 12.87], [-11.51, 8.04, 13.74], [-11.51, 6.16, 13.89], [1.64, 3.48, 15.43], [1.64, 5.36, 15.59], [0.0, 0.5, 16.45], [0.0, 2.68, 16.53], [0.0, 5.36, 18.56], [0.0, 3.18, 18.64], [-11.51, 8.04, 19.5], [-11.51, 6.16, 19.65], [1.64, 3.48, 21.2], [1.64, 5.36, 21.35], [0.0, 0.5, 22.21], [0.0, 2.68, 22.29], [-0.01, 5.38, 24.29], [0.01, 3.2, 24.42], [-11.52, 8.02, 25.27], [-11.5, 6.13, 25.45], [1.71, 3.47, 26.98], [1.66, 5.37, 26.95], [-0.03, 0.43, 28.02], [-0.0, 3.49, 28.24], [-3.29, 5.17, 7.28], [-3.29, 3.13, 7.12], [-1.64, 2.66, 7.9], [-1.65, 0.78, 8.14], [-1.65, 3.48, 9.67], [-1.64, 5.35, 9.88], [-0.0, 5.88, 10.7], [-3.29, 2.69, 10.76], [-3.29, 5.36, 12.79], [-3.29, 3.18, 12.87], [-1.64, 2.67, 13.74], [-1.64, 0.8, 13.89], [-1.64, 3.48, 15.43], [-1.64, 5.36, 15.59], [0.0, 5.87, 16.45], [-3.29, 2.68, 16.53], [-3.29, 5.36, 18.56], [-3.29, 3.18, 18.64], [-1.64, 2.67, 19.5], [-1.64, 0.8, 19.65], [-1.64, 3.48, 21.2], [-1.64, 5.36, 21.35], [0.0, 5.87, 22.21], [-3.29, 2.68, 22.29], [-3.32, 5.33, 24.27], [-3.29, 3.17, 24.42], [-1.62, 2.66, 25.26], [-1.59, 0.79, 25.31], [-1.72, 3.43, 27.01], [-1.7, 5.34, 27.0], [-0.01, 5.72, 27.67], [-3.29, 2.45, 28.05], [-5.5, 3.96, 40.88], [-7.44, 4.45, 40.15], [-6.69, 3.23, 38.48], [-8.63, 3.72, 37.63], [-5.5, 3.96, 35.99], [-7.44, 4.45, 35.15], [-6.7, 3.23, 33.51], [-8.61, 3.67, 32.68], [-5.5, 4.01, 31.05], [-7.41, 4.14, 30.01], [-6.99, 6.4, 40.88], [-8.93, 6.89, 40.15], [-8.18, 5.67, 38.48], [-10.13, 6.16, 37.63], [-6.99, 6.4, 35.99], [-8.94, 6.89, 35.15], [-8.19, 5.66, 33.51], [-10.15, 6.21, 32.72], [-7.07, 6.21, 29.96], [-8.92, 7.14, 30.09], [-3.1, 5.42, 40.88], [-5.05, 5.91, 40.15], [-4.3, 4.69, 38.48], [-6.24, 5.18, 37.63], [-3.1, 5.42, 35.99], [-5.05, 5.91, 35.15], [-4.32, 4.68, 33.51], [-6.23, 5.13, 32.72], [-3.07, 5.43, 30.03], [-5.04, 5.89, 30.3], [-4.6, 7.87, 40.88], [-6.54, 8.35, 40.15], [-5.79, 7.13, 38.48], [-7.74, 7.62, 37.63], [-4.6, 7.86, 35.99], [-6.54, 8.35, 35.15], [-5.79, 7.14, 33.5], [-7.75, 7.65, 32.7], [-4.61, 7.79, 31.07], [-6.54, 8.34, 30.12], [-9.38, 4.94, 40.88], [-11.32, 5.42, 40.15], [-7.29, 9.57, 38.48], [-9.23, 10.06, 37.63], [-9.38, 4.94, 35.99], [-11.33, 5.42, 35.15], [-7.28, 9.56, 33.5], [-9.18, 10.01, 32.74], [-9.3, 5.05, 29.93], [-11.38, 5.44, 30.32], [-10.88, 7.38, 40.88], [0.33, 2.5, 40.15], [-12.07, 6.64, 38.48], [-0.86, 1.76, 37.63], [-10.88, 7.38, 35.99], [0.33, 2.49, 35.15], [-12.05, 6.65, 33.51], [-0.87, 1.79, 32.75], [-10.84, 7.33, 31.05], [0.34, 2.5, 30.24], [-8.48, 8.84, 40.88], [-10.43, 9.33, 40.15], [-9.68, 8.11, 38.48], [1.53, 3.23, 37.63], [-8.48, 8.84, 35.99], [-10.43, 9.33, 35.15], [-9.66, 8.11, 33.52], [1.54, 3.22, 32.69], [-8.45, 8.88, 31.1], [-10.45, 9.26, 30.25], [-0.11, 0.54, 40.88], [-2.06, 1.03, 40.15], [1.98, 5.18, 38.48], [0.03, 5.67, 37.63], [-0.12, 0.54, 35.99], [-2.06, 1.03, 35.15], [1.97, 5.17, 33.51], [0.03, 5.66, 32.7], [-0.13, 0.46, 29.83], [-2.06, 1.04, 30.31], [-1.61, 2.98, 40.88], [-3.55, 3.47, 40.15], [-2.8, 2.25, 38.48], [-4.75, 2.74, 37.63], [-1.61, 2.98, 35.99], [-3.55, 3.47, 35.15], [-2.79, 2.25, 33.51], [-4.74, 2.74, 32.68], [-1.59, 2.96, 31.13], [-3.51, 3.38, 30.18], [0.78, 4.45, 40.88], [-1.16, 4.94, 40.15], [-0.41, 3.72, 38.48], [-2.36, 4.2, 37.63], [0.78, 4.45, 35.99], [-1.16, 4.93, 35.15], [-0.43, 3.71, 33.52], [-2.34, 4.17, 32.73], [0.81, 4.45, 31.06], [-1.08, 4.84, 30.26], [-0.71, 6.89, 40.88], [-2.66, 7.38, 40.15], [-1.91, 6.16, 38.48], [-3.85, 6.64, 37.63], [-0.71, 6.89, 35.99], [-2.66, 7.37, 35.15], [-1.9, 6.16, 33.5], [-3.9, 6.69, 32.74], [-0.74, 6.84, 31.02], [-2.59, 7.47, 30.27]], "relaxed_positions_A": [[-9.87, 10.54, 7.28], [-9.86, 8.5, 7.12], [-8.22, 8.03, 7.9], [-8.22, 6.15, 8.14], [-8.22, 8.84, 9.67], [-11.51, 5.35, 9.88], [-9.86, 5.88, 10.7], [-9.87, 8.06, 10.76], [-9.86, 10.73, 12.79], [-9.86, 8.55, 12.87], [-8.22, 8.04, 13.74], [-8.22, 6.16, 13.89], [-8.22, 8.85, 15.43], [-11.51, 5.36, 15.59], [-9.86, 5.87, 16.45], [-9.86, 8.05, 16.53], [-9.86, 10.73, 18.56], [-9.86, 8.55, 18.64], [-8.22, 8.04, 19.5], [-8.22, 6.16, 19.65], [-8.22, 8.85, 21.2], [-11.51, 5.36, 21.35], [-9.86, 5.87, 22.21], [-9.86, 8.05, 22.29], [-9.82, 10.71, 24.29], [-9.88, 8.53, 24.39], [-8.25, 8.02, 25.25], [-8.22, 6.16, 25.4], [-8.32, 8.8, 26.95], [-11.49, 5.3, 27.12], [-9.83, 5.62, 28.0], [-9.92, 7.89, 28.1], [-9.87, 5.17, 7.28], [-6.58, 8.5, 7.12], [-4.93, 8.03, 7.9], [-4.93, 6.15, 8.14], [-8.22, 3.48, 9.67], [-8.22, 5.35, 9.88], [-6.58, 5.88, 10.7], [-6.58, 8.06, 10.76], [-9.86, 5.36, 12.79], [-6.58, 8.55, 12.87], [-4.93, 8.04, 13.74], [-4.93, 6.16, 13.89], [-8.22, 3.48, 15.43], [-8.22, 5.36, 15.59], [-6.58, 5.87, 16.45], [-6.58, 8.05, 16.53], [-9.86, 5.36, 18.56], [-6.58, 8.55, 18.64], [-4.93, 8.04, 19.5], [-4.93, 6.16, 19.65], [-8.22, 3.48, 21.2], [-8.22, 5.36, 21.35], [-6.58, 5.87, 22.21], [-6.58, 8.05, 22.29], [-9.86, 5.35, 24.31], [-6.57, 8.53, 24.41], [-4.89, 8.02, 25.24], [-4.93, 6.15, 25.49], [-8.1, 3.49, 26.89], [-8.17, 5.36, 27.09], [-6.62, 6.03, 28.0], [-6.53, 8.22, 27.88], [-6.58, 5.17, 7.28], [-6.58, 3.13, 7.12], [-4.93, 2.66, 7.9], [-1.65, 6.15, 8.14], [-4.93, 3.48, 9.67], [-4.93, 5.35, 9.88], [-3.29, 5.88, 10.7], [-6.58, 2.69, 10.76], [-6.58, 5.36, 12.79], [-6.58, 3.18, 12.87], [-4.93, 2.67, 13.74], [-1.64, 6.16, 13.89], [-4.93, 3.48, 15.43], [-4.93, 5.36, 15.59], [-3.29, 5.87, 16.45], [-3.29, 8.05, 16.53], [-6.58, 5.36, 18.56], [-6.58, 3.18, 18.64], [-4.93, 2.67, 19.5], [-1.64, 6.16, 19.65], [-4.93, 3.48, 21.2], [-4.93, 5.36, 21.35], [-3.29, 5.87, 22.21], [-3.29, 8.05, 22.29], [-6.56, 5.37, 24.33], [-6.57, 3.2, 24.37], [-4.95, 2.68, 25.28], [-1.72, 6.17, 25.36], [-4.94, 3.47, 27.01], [-4.92, 5.35, 27.23], [-3.26, 5.79, 28.13], [-6.57, 2.69, 28.15], [-0.0, 5.17, 7.28], [-0.0, 3.13, 7.12], [-11.51, 8.03, 7.9], [-11.51, 6.15, 8.14], [1.64, 3.48, 9.67], [1.64, 5.35, 9.88], [-0.0, 0.51, 10.7], [-0.0, 2.69, 10.76], [0.0, 5.36, 12.79], [0.0, 3.18, 12.87], [-11.51, 8.04, 13.74], [-11.51, 6.16, 13.89], [1.64, 3.48, 15.43], [1.64, 5.36, 15.59], [0.0, 0.5, 16.45], [0.0, 2.68, 16.53], [0.0, 5.36, 18.56], [0.0, 3.18, 18.64], [-11.51, 8.04, 19.5], [-11.51, 6.16, 19.65], [1.64, 3.48, 21.2], [1.64, 5.36, 21.35], [0.0, 0.5, 22.21], [0.0, 2.68, 22.29], [-0.02, 5.4, 24.33], [0.01, 3.21, 24.4], [-11.53, 8.03, 25.29], [-11.49, 6.15, 25.45], [1.69, 3.49, 26.97], [1.66, 5.38, 26.97], [-0.02, 0.45, 27.99], [-0.01, 3.53, 28.27], [-3.29, 5.17, 7.28], [-3.29, 3.13, 7.12], [-1.64, 2.66, 7.9], [-1.65, 0.78, 8.14], [-1.65, 3.48, 9.67], [-1.64, 5.35, 9.88], [-0.0, 5.88, 10.7], [-3.29, 2.69, 10.76], [-3.29, 5.36, 12.79], [-3.29, 3.18, 12.87], [-1.64, 2.67, 13.74], [-1.64, 0.8, 13.89], [-1.64, 3.48, 15.43], [-1.64, 5.36, 15.59], [0.0, 5.87, 16.45], [-3.29, 2.68, 16.53], [-3.29, 5.36, 18.56], [-3.29, 3.18, 18.64], [-1.64, 2.67, 19.5], [-1.64, 0.8, 19.65], [-1.64, 3.48, 21.2], [-1.64, 5.36, 21.35], [0.0, 5.87, 22.21], [-3.29, 2.68, 22.29], [-3.34, 5.34, 24.3], [-3.29, 3.17, 24.41], [-1.61, 2.68, 25.27], [-1.58, 0.81, 25.31], [-1.7, 3.45, 26.98], [-1.72, 5.36, 27.05], [-0.01, 5.76, 27.65], [-3.29, 2.49, 28.03], [-5.49, 3.98, 40.86], [-7.44, 4.46, 40.13], [-6.69, 3.24, 38.47], [-8.63, 3.73, 37.61], [-5.49, 3.98, 35.97], [-7.44, 4.46, 35.13], [-6.7, 3.25, 33.5], [-8.61, 3.71, 32.65], [-5.49, 3.99, 31.05], [-7.39, 4.18, 30.03], [-6.99, 6.42, 40.86], [-8.93, 6.9, 40.13], [-8.18, 5.68, 38.47], [-10.13, 6.17, 37.61], [-6.99, 6.42, 35.97], [-8.93, 6.9, 35.13], [-8.19, 5.68, 33.48], [-10.15, 6.23, 32.69], [-7.1, 6.24, 29.98], [-8.95, 7.15, 30.08], [-3.1, 5.44, 40.86], [-5.05, 5.93, 40.13], [-4.3, 4.71, 38.47], [-6.24, 5.2, 37.61], [-3.1, 5.44, 35.97], [-5.05, 5.93, 35.13], [-4.31, 4.7, 33.49], [-6.22, 5.14, 32.68], [-3.1, 5.4, 30.18], [-5.04, 5.91, 30.31], [-4.6, 7.88, 40.86], [-6.54, 8.37, 40.13], [-5.79, 7.15, 38.47], [-7.74, 7.64, 37.61], [-4.6, 7.88, 35.97], [-6.54, 8.37, 35.13], [-5.79, 7.15, 33.48], [-7.75, 7.66, 32.66], [-4.6, 7.82, 31.09], [-6.55, 8.34, 30.13], [-9.38, 4.95, 40.86], [-11.32, 5.44, 40.13], [-7.29, 9.59, 38.47], [-9.23, 10.08, 37.61], [-9.38, 4.95, 35.97], [-11.32, 5.44, 35.13], [-7.29, 9.59, 33.49], [-9.21, 10.04, 32.72], [-9.27, 5.05, 29.96], [-11.37, 5.49, 30.35], [-10.87, 7.39, 40.86], [0.33, 2.51, 40.13], [-12.07, 6.66, 38.47], [-0.86, 1.78, 37.61], [-10.87, 7.39, 35.97], [0.33, 2.51, 35.13], [-12.06, 6.67, 33.5], [-0.86, 1.8, 32.73], [-10.85, 7.39, 31.05], [0.31, 2.51, 30.24], [-8.48, 8.86, 40.86], [-10.43, 9.34, 40.13], [-9.68, 8.12, 38.47], [1.53, 3.24, 37.61], [-8.48, 8.86, 35.97], [-10.43, 9.34, 35.13], [-9.65, 8.11, 33.51], [1.54, 3.23, 32.7], [-8.47, 8.9, 31.11], [-10.46, 9.32, 30.25], [-0.11, 0.56, 40.86], [-2.06, 1.05, 40.13], [1.98, 5.2, 38.47], [0.04, 5.68, 37.61], [-0.11, 0.56, 35.97], [-2.06, 1.05, 35.13], [1.99, 5.18, 33.5], [0.04, 5.66, 32.7], [-0.08, 0.42, 29.81], [-2.02, 1.05, 30.32], [-1.61, 3.0, 40.86], [-3.55, 3.49, 40.13], [-2.8, 2.27, 38.47], [-4.75, 2.76, 37.61], [-1.61, 3.0, 35.97], [-3.55, 3.49, 35.13], [-2.79, 2.26, 33.49], [-4.74, 2.76, 32.68], [-1.62, 2.97, 31.12], [-3.5, 3.33, 30.11], [0.78, 4.46, 40.86], [-1.16, 4.95, 40.13], [-0.41, 3.73, 38.47], [-2.36, 4.22, 37.61], [0.78, 4.46, 35.97], [-1.16, 4.95, 35.13], [-0.43, 3.73, 33.51], [-2.35, 4.18, 32.72], [0.78, 4.45, 31.06], [-1.08, 4.85, 30.19], [-0.71, 6.91, 40.86], [-2.65, 7.39, 40.13], [-1.91, 6.17, 38.47], [-3.85, 6.66, 37.61], [-0.71, 6.9, 35.97], [-2.66, 7.39, 35.13], [-1.9, 6.18, 33.48], [-3.88, 6.7, 32.73], [-0.74, 6.84, 31.01], [-2.61, 7.44, 30.26]], "largest_force_eV_per_A": 0.063}, "notes_on_the_results": {"warnings": ["The Fermi level has reached r²SCAN's own conduction band, whose carriers hold it back, so the barriers are less sure. The edges are read just behind the relaxed atoms."]}, "run_times": ["structure search with the learned potential PET-MAD and D3 (270 atoms): 626 s on 16 vCPUs (AMD EPYC).", "r²SCAN+rVV10 potentials and edges of a bulk crystal in our DFT code (8 atoms): 5 s on 16 vCPUs (AMD EPYC).", "HSE06 band edges of a bulk crystal in our DFT code (8 atoms): 9 s on 16 vCPUs (AMD EPYC).", "r²SCAN+rVV10 relaxation of a slab in our DFT code, 3 runs (110 to 270 atoms): 71 to 1,339 s each on 16 vCPUs (AMD EPYC).", "r²SCAN+rVV10 single point of a slab in our DFT code (270 atoms): 341 s on 60 vCPUs (Intel Xeon).", "r²SCAN+rVV10 single point of a slab in our DFT code, 2 runs (110 to 160 atoms): 28 to 128 s each on 16 vCPUs (AMD EPYC)."]}